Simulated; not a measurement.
{"formula": "CaNb2S4", "space_group": "Pbcm", "property": "Bader charges", "method": {"name": "r²SCAN, with Bader's analysis of the density", "program": "our DFT code", "known_error": "In our tests on over 100 crystals, our DFT code's and VASP's mean charges of an element differed by 0.01 e in the median, and by about 0.3 e at most, in perchlorates, where our DFT code's match a calculation with all the electrons."}, "notes": ["Sites are numbered by element in the order of the structure's list, and are given only where an element's atoms differ by 0.05 e or more.", "A Bader charge is not an oxidation state: in a salt it's usually smaller, and in an alloy it also counts how the atoms share the space.", "Our own script averages the atoms' charges, and gives any maximum of the density on a bond between two like atoms of a non-metal or metalloid to those atoms."], "values": {"mean_charges_e": {"Ca": 1.52, "Nb": 1.53, "S": -1.14}, "charges_of_unlike_sites_e": {"S1": -1.1, "S2": -1.1, "S3": -1.19}, "mean_basin_volumes_Å3": {"Ca": 14.1, "Nb": 13.5, "S": 24.8}}, "structure": {"cell": {"a": 5.851, "b": 14.197, "c": 6.751}, "sites": [["Ca", "4d", 0.1826, 0.0025, 0.25], ["Nb", "4c", 0.3366, 0.25, 0], ["Nb", "4d", 0.1689, 0.7499, 0.25], ["S", "4d", 0.4949, 0.6401, 0.25], ["S", "4d", 0.5025, 0.8601, 0.25], ["S", "8e", 0.0002, 0.1397, 0.5006]], "relaxed_in": "r²SCAN", "starting_structure": "a guess, made by putting other elements into another crystal's structure, and relaxing or resizing it with learned potentials"}, "ground_state": {"method": "r²SCAN", "program": "our DFT code", "energy_above_hull_meV_per_atom": 0, "magnetic_order": "none"}, "notes_on_the_results": {"notes": ["The remaining notes are on the crystal's structure and ground state.", "At its size, the gap in r²SCAN is typically 20 to 40% too narrow, by our tests, and can be under half the real one."]}, "run_times": {"this_property": ["Our DFT code, r²SCAN single point with Bader charges (28 atoms, 80 k-points): 23 s on 16 vCPUs (AMD EPYC)."]}}